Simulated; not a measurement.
{"material": "F-43m TaRuSb(110) on I-42m Cu₂HgGeS₄(110)", "family": "junctions of semiconductors and insulators", "design": {"substrate": "Cu2HgGeS4", "film": "TaRuSb", "fit": 1}, "method": "One abrupt interface between two stoichiometric slabs in vacuum, at 0 K, with the film strained to the substrate. Each crystal was relaxed beforehand in r²SCAN+rVV10 in VASP. The learned potential PET-MAD ranked its faces and endings, and with D3 chose the arrangement, and but for a ferromagnet set the film's thinning and inner displacements and each slab's far face, which DFT holds as they are. r²SCAN+rVV10 in our DFT code (PAW, 480 eV, dipole correction) relaxed up to 6 Å on each side of the interface, and the same atoms of each slab alone, for up to three pairs of endings. The values are those of the pair with the highest work of separation less what its two cuts cost in the potential. Band edges are those of the unstrained bulk crystals in HSE06, plus any spin–orbit shift from r²SCAN in VASP, lined up by the atoms' potentials in each slab's middle, and followed to the interface along any field there.", "check_against_measurements": {"summary": "The valence offsets were compared with published measurements on 103 pairs, whatever face was measured, and the conduction offsets on 40, many of them derived from measured gaps. They were 0.91 and 0.93 eV off (root mean square). Half of the valence offsets were within 0.38 eV, but 19 missed by over 1 eV, and the worst by 3.9 eV. Sorted afterwards, those with a face that is said to be made neutral by a partly filled plane, or with a warning of a field, did no better than predicting no change, and those with a gap of over 6 eV were about 1.2 eV off. The work and the dipole are unchecked. About a fifth of the library was added after this comparison: most of its magnets, ordered alloys and semimetals, every crystal of over 24 atoms, and those with Pr, Nd or a noble gas.", "properties": {"valence offset": {"bar": "missed, with a mean error in a change of 0.92 eV, against a bar of 0.35 and 1.76 for predicting no change", "least_change_taken_as_resolved": "0.95 eV"}, "conduction offset": {"bar": "missed, with a mean error in a change of 0.70 eV, against a bar of 0.35 and 1.42 for predicting no change", "least_change_taken_as_resolved": "0.95 eV"}}}, "warnings": ["Spin–orbit coupling may close or invert Cu₂HgGeS₄'s gap, which these edges don't allow for, so they may be out by a few tenths of an eV.", "Nothing tests whether the two crystals would react, or whether this interface could be grown. Other faces, endings or oxygen contents can give very different values."], "caution": "Some of these results are doubtful; see the notes after them.", "substrate": {"formula": "Cu2HgGeS4", "space_group": "I-42m", "lattice_lengths_A": [5.491, 5.491, 10.44], "face": "(110)", "cells_in_the_ending": 1, "outer_planes_before_relaxing": "CuS, HgGeS₂ at 1.9 Å", "hse06_gap_eV": 1.08, "spin_orbit_coupling_included": true, "bare_ionisation_energy_eV": 6.08, "bare_electron_affinity_eV": 5.0}, "film": {"formula": "TaRuSb", "space_group": "F-43m", "lattice_lengths_A": [6.141, 6.141, 6.141], "face": "(110)", "cells_in_the_ending": 1, "outer_planes_before_relaxing": "TaRuSb, TaRuSb at 2.2 Å", "hse06_gap_eV": 1.25, "spin_orbit_coupling_included": true, "bare_ionisation_energy_eV": 4.77, "bare_electron_affinity_eV": 3.52}, "fit": "3 cells of TaRuSb(110) on 2 of Cu₂HgGeS₄(110), with [1-1-2] along [1-10], in 81.1 Å² and 195 atoms; the film is strained by +3.3% and −1.8% in the plane and −0.5% along its normal", "values": {"valence_offset_eV": 0.03, "conduction_offset_eV": 0.2, "work_of_separation_J_per_m2": 2.15, "shortest_distance_across_A": 2.37, "interface_dipole_eV": -1.28, "alignment": "between types I and II, as the two valence edges are nearly level"}, "standard_errors": {}, "definitions": {"valence_offset_eV": "The film's valence edge less the substrate's.", "conduction_offset_eV": "The film's conduction edge less the substrate's.", "work_of_separation_J_per_m2": "The energy to part the interface into two relaxed slabs, with the film still strained.", "shortest_distance_across_A": "The shortest distance between an atom of the substrate and one of the film.", "interface_dipole_eV": "How far joining raises the film's levels against the substrate's, from where a common vacuum level puts them."}, "search": ["the learned potential PET-MAD, with D3's dispersion, relaxed 32 placings, and has a work of separation of 2.24 J/m² for this one", "Cu₂HgGeS₄ ends, before relaxing and in one cell of its face, in CuS, HgGeS₂ at 1.9 Å", "TaRuSb ends, before relaxing and in one cell of its face, in TaRuSb, TaRuSb at 2.2 Å"], "other_endings": [], "bonding": "shortest distance across 2.37 Å (Ta–S, the film's atom first); contacts within 1.17 times their covalent radii and 0.7 Å of both atoms' shortest: Ta–S 7.4 per nm² at 2.37–2.94 Å, Ru–S 3.7 per nm² at 2.46–2.51 Å, Sb–Cu 3.7 per nm² at 2.54–2.81 Å, Ru–Cu 2.5 per nm² at 2.77 Å, Ru–Hg 1.2 per nm² at 2.79 Å, Sb–Hg 1.2 per nm² at 2.96 Å", "structure": {"cell_A": [[4.635, 6.231, 0.0], [-8.377, 6.231, 0.0], [0.0, 0.0, 60.48]], "symbols": "Cu S Hg Ge S S S Cu Cu S Hg Ge S S S Cu Cu S Hg Ge S S S Cu Cu S Hg Ge S S S Cu Cu S Hg Ge S S S Cu Cu S Hg Ge S S S Cu Cu S Hg Ge S S S Cu Cu S Hg Ge S S S Cu Cu S Hg Ge S S S Cu Cu S Hg Ge S S S Cu Cu S Hg Ge S S S Cu Cu S Hg Ge S S S Cu Ta Ru Sb Ta Ru Sb Ta Ru Sb Ta Ru Sb Ta Ru Sb Ta Ru Sb Ta Ru Sb Ta Ru Sb Ta Ru Sb Ta Ru Sb Ta Ru Sb Ta Ru Sb Ta Ru Sb Ta Ru Sb Ta Ru Sb Ta Ru Sb Ta Ru Sb Ta Ru Sb Ta Ru Sb Ta Ru Sb Ta Ru Sb Ta Ru Sb Ta Ru Sb Ta Ru Sb Ta Ru Sb Ta Ru Sb Ta Ru Sb Ta Ru Sb Ta Ru Sb Ta Ru Sb Ta Ru Sb Ta Ru Sb Ta Ru Sb", "substrate_atoms": 96, "positions_from_the_learned_potential_A": [[-4.66, 6.71, 7.8], [-2.72, 6.94, 7.02], [-5.64, 9.33, 9.41], [4.58, 6.24, 8.9], [-6.25, 6.87, 9.19], [-3.46, 10.24, 8.9], [-2.96, 7.06, 10.76], [-1.0, 3.14, 10.93], [1.45, 6.19, 11.05], [1.16, 3.95, 11.19], [-8.38, 6.23, 12.93], [-6.06, 9.35, 12.93], [-3.88, 9.9, 12.93], [-5.97, 7.1, 12.93], [1.18, 3.96, 14.68], [-5.12, 6.23, 14.87], [-0.94, 3.12, 14.87], [-3.01, 7.08, 15.07], [-6.06, 9.35, 16.81], [-8.38, 6.23, 16.81], [-6.2, 6.79, 16.81], [-3.65, 10.22, 16.81], [-3.01, 7.08, 18.56], [-0.94, 3.12, 18.75], [-5.12, 6.23, 18.75], [1.18, 3.96, 18.95], [0.0, 0.0, 20.7], [-6.06, 9.35, 20.7], [-3.88, 9.9, 20.7], [-5.97, 7.1, 20.7], [1.18, 3.96, 22.44], [-5.12, 6.23, 22.64], [-0.94, 3.12, 22.64], [-3.01, 7.08, 22.83], [-6.06, 9.35, 24.58], [0.0, 0.0, 24.58], [-6.2, 6.79, 24.58], [-3.65, 10.22, 24.58], [-3.02, 7.04, 26.31], [-0.85, 3.04, 26.47], [1.48, 6.24, 26.55], [1.2, 4.0, 26.63], [3.6, 5.96, 29.12], [-6.11, 8.74, 28.06], [-4.02, 9.73, 28.32], [-6.37, 6.75, 30.46], [1.11, 4.12, 30.01], [-2.99, 8.6, 29.99], [1.84, 6.71, 7.8], [-0.85, 0.71, 7.02], [-3.77, 3.1, 9.41], [-1.93, 6.24, 8.9], [0.25, 6.87, 9.19], [-1.59, 4.01, 8.9], [-1.09, 0.83, 10.76], [-2.87, 9.37, 10.93], [-5.05, 6.19, 11.05], [-0.72, 10.18, 11.19], [-1.87, 6.23, 12.93], [0.45, 9.35, 12.93], [-2.01, 3.67, 12.93], [0.54, 7.1, 12.93], [-0.69, 10.19, 14.68], [1.38, 6.23, 14.87], [-2.81, 9.35, 14.87], [3.5, 7.08, 15.07], [-4.19, 3.12, 16.81], [-1.87, 6.23, 16.81], [0.31, 6.79, 16.81], [-1.78, 3.98, 16.81], [3.5, 7.08, 18.56], [-2.81, 9.35, 18.75], [1.38, 6.23, 18.75], [-5.32, 3.96, 18.95], [-1.87, 6.23, 20.7], [-4.19, 3.12, 20.7], [-2.01, 3.67, 20.7], [0.54, 7.1, 20.7], [-5.32, 3.96, 22.44], [1.38, 6.23, 22.64], [-2.81, 9.35, 22.64], [-1.14, 0.84, 22.83], [0.45, 9.35, 24.58], [-1.87, 6.23, 24.58], [0.31, 6.79, 24.58], [-1.78, 3.98, 24.58], [-1.0, 0.78, 26.48], [-2.89, 9.31, 26.46], [-4.92, 5.9, 26.15], [-0.76, 10.07, 26.76], [-2.31, 6.45, 28.75], [0.52, 9.16, 28.35], [-2.08, 3.81, 28.23], [0.55, 6.97, 28.64], [-0.65, 9.34, 30.3], [-1.13, 3.77, 30.27], [1.73, 2.81, 53.15], [2.53, 5.41, 53.14], [-1.1, 1.76, 53.46], [4.02, 5.93, 51.19], [0.29, 2.32, 51.13], [-6.03, 6.92, 51.07], [1.73, 2.82, 48.95], [2.57, 5.42, 48.95], [-1.21, 1.74, 48.99], [4.04, 5.93, 46.82], [0.25, 2.3, 46.82], [-6.02, 6.93, 46.82], [1.72, 2.82, 44.66], [2.57, 5.42, 44.66], [-1.21, 1.74, 44.66], [4.04, 5.93, 42.5], [0.25, 2.3, 42.5], [-6.02, 6.93, 42.5], [1.72, 2.82, 40.34], [2.57, 5.42, 40.34], [-1.21, 1.74, 40.34], [4.04, 5.93, 38.18], [0.25, 2.3, 38.18], [-6.02, 6.93, 38.18], [1.71, 2.84, 36.05], [2.54, 5.41, 35.99], [-1.23, 1.73, 36.05], [3.99, 5.95, 33.88], [0.24, 2.28, 33.92], [-6.03, 6.95, 34.03], [1.62, 2.62, 31.76], [2.43, 5.47, 31.59], [-1.21, 1.68, 31.75], [-5.4, 4.89, 53.15], [-4.6, 7.49, 53.14], [-3.6, 10.07, 53.46], [-3.1, 8.01, 51.19], [-2.2, 10.63, 51.13], [-0.15, 9.0, 51.07], [-5.4, 4.9, 48.95], [-4.56, 7.5, 48.95], [-3.7, 10.05, 48.99], [-3.09, 8.01, 46.82], [-2.25, 10.61, 46.82], [-0.14, 9.01, 46.82], [-5.41, 4.89, 44.66], [-4.56, 7.5, 44.66], [-3.7, 10.05, 44.66], [-3.09, 8.01, 42.5], [-2.25, 10.61, 42.5], [-0.14, 9.01, 42.5], [-5.41, 4.89, 40.34], [-4.56, 7.5, 40.34], [-3.7, 10.05, 40.34], [-3.09, 8.01, 38.18], [-2.25, 10.61, 38.18], [-0.14, 9.01, 38.18], [-5.4, 4.88, 36.06], [-4.54, 7.5, 36.08], [-3.71, 10.05, 36.03], [-3.07, 8.0, 33.91], [-2.23, 10.65, 33.92], [-0.16, 8.99, 33.9], [-5.43, 5.0, 31.87], [-4.56, 7.48, 31.93], [-3.83, 10.06, 31.89], [0.48, 6.96, 53.15], [-3.35, 3.33, 53.14], [-2.35, 5.92, 53.46], [-1.86, 3.86, 51.19], [-0.95, 6.47, 51.13], [1.1, 4.85, 51.07], [0.48, 6.97, 48.95], [-3.32, 3.34, 48.95], [-2.45, 5.89, 48.99], [-1.84, 3.85, 46.82], [-1.0, 6.46, 46.82], [1.11, 4.86, 46.82], [0.47, 6.97, 44.66], [-3.32, 3.34, 44.66], [-2.46, 5.89, 44.66], [-1.84, 3.85, 42.5], [-1.0, 6.46, 42.5], [1.11, 4.86, 42.5], [0.47, 6.97, 40.34], [-3.32, 3.34, 40.34], [-2.46, 5.89, 40.34], [-1.84, 3.85, 38.18], [-1.0, 6.46, 38.18], [1.11, 4.86, 38.18], [0.45, 6.96, 36.0], [-3.32, 3.34, 36.03], [-2.44, 5.89, 36.0], [-1.86, 3.84, 33.86], [-0.98, 6.47, 33.81], [1.09, 4.87, 33.8], [0.47, 7.06, 31.46], [-3.33, 3.3, 31.83], [-2.43, 5.89, 31.64]], "relaxed_positions_A": [[-4.66, 6.71, 7.8], [-2.72, 6.94, 7.02], [-5.64, 9.33, 9.41], [4.58, 6.24, 8.9], [-6.25, 6.87, 9.19], [-3.46, 10.24, 8.9], [-2.96, 7.06, 10.76], [-1.0, 3.14, 10.93], [1.45, 6.19, 11.05], [1.16, 3.95, 11.19], [-8.38, 6.23, 12.93], [-6.06, 9.35, 12.93], [-3.88, 9.9, 12.93], [-5.97, 7.1, 12.93], [1.18, 3.96, 14.68], [-5.12, 6.23, 14.87], [-0.94, 3.12, 14.87], [-3.01, 7.08, 15.07], [-6.06, 9.35, 16.81], [-8.38, 6.23, 16.81], [-6.2, 6.79, 16.81], [-3.65, 10.22, 16.81], [-3.01, 7.08, 18.56], [-0.94, 3.12, 18.75], [-5.12, 6.23, 18.75], [1.18, 3.96, 18.95], [0.0, 0.0, 20.7], [-6.06, 9.35, 20.7], [-3.88, 9.9, 20.7], [-5.97, 7.1, 20.7], [1.18, 3.96, 22.44], [-5.12, 6.23, 22.64], [-0.94, 3.12, 22.64], [-3.01, 7.08, 22.83], [-6.06, 9.35, 24.58], [0.0, 0.0, 24.58], [-6.2, 6.79, 24.58], [-3.65, 10.22, 24.58], [-3.01, 7.04, 26.33], [-0.83, 3.04, 26.45], [1.49, 6.25, 26.56], [1.21, 4.02, 26.63], [3.67, 5.95, 29.18], [-6.14, 8.79, 28.12], [-4.0, 9.72, 28.36], [-6.37, 6.7, 30.41], [1.11, 4.12, 30.04], [-2.94, 8.62, 30.03], [1.84, 6.71, 7.8], [-0.85, 0.71, 7.02], [-3.77, 3.1, 9.41], [-1.93, 6.24, 8.9], [0.25, 6.87, 9.19], [-1.59, 4.01, 8.9], [-1.09, 0.83, 10.76], [-2.87, 9.37, 10.93], [-5.05, 6.19, 11.05], [-0.72, 10.18, 11.19], [-1.87, 6.23, 12.93], [0.45, 9.35, 12.93], [-2.01, 3.67, 12.93], [0.54, 7.1, 12.93], [-0.69, 10.19, 14.68], [1.38, 6.23, 14.87], [-2.81, 9.35, 14.87], [3.5, 7.08, 15.07], [-4.19, 3.12, 16.81], [-1.87, 6.23, 16.81], [0.31, 6.79, 16.81], [-1.78, 3.98, 16.81], [3.5, 7.08, 18.56], [-2.81, 9.35, 18.75], [1.38, 6.23, 18.75], [-5.32, 3.96, 18.95], [-1.87, 6.23, 20.7], [-4.19, 3.12, 20.7], [-2.01, 3.67, 20.7], [0.54, 7.1, 20.7], [-5.32, 3.96, 22.44], [1.38, 6.23, 22.64], [-2.81, 9.35, 22.64], [-1.14, 0.84, 22.83], [0.45, 9.35, 24.58], [-1.87, 6.23, 24.58], [0.31, 6.79, 24.58], [-1.78, 3.98, 24.58], [-0.99, 0.78, 26.47], [-2.92, 9.31, 26.46], [-4.89, 5.88, 26.12], [-0.78, 10.08, 26.75], [-2.28, 6.47, 28.79], [0.52, 9.16, 28.33], [-2.07, 3.8, 28.23], [0.55, 6.96, 28.59], [-0.64, 9.33, 30.31], [-1.11, 3.79, 30.28], [1.73, 2.8, 53.2], [2.53, 5.4, 53.19], [-1.1, 1.75, 53.51], [4.02, 5.92, 51.24], [0.29, 2.31, 51.18], [-6.03, 6.91, 51.11], [1.73, 2.81, 48.99], [2.56, 5.41, 49.0], [-1.21, 1.73, 49.04], [4.04, 5.92, 46.87], [0.25, 2.29, 46.87], [-6.02, 6.92, 46.87], [1.72, 2.8, 44.71], [2.57, 5.41, 44.71], [-1.21, 1.73, 44.71], [4.04, 5.92, 42.55], [0.25, 2.29, 42.55], [-6.02, 6.92, 42.55], [1.72, 2.8, 40.39], [2.57, 5.41, 40.39], [-1.21, 1.73, 40.39], [4.04, 5.92, 38.23], [0.25, 2.29, 38.23], [-6.02, 6.92, 38.23], [1.71, 2.83, 36.08], [2.54, 5.4, 36.04], [-1.23, 1.72, 36.09], [3.99, 5.94, 33.9], [0.24, 2.25, 33.93], [-6.03, 6.93, 34.06], [1.57, 2.55, 31.75], [2.4, 5.49, 31.62], [-1.23, 1.67, 31.74], [-5.4, 4.88, 53.2], [-4.6, 7.47, 53.19], [-3.6, 10.06, 53.51], [-3.11, 8.0, 51.24], [-2.2, 10.62, 51.18], [-0.15, 8.99, 51.11], [-5.4, 4.88, 48.99], [-4.56, 7.49, 49.0], [-3.7, 10.04, 49.04], [-3.09, 8.0, 46.87], [-2.25, 10.6, 46.87], [-0.14, 9.0, 46.87], [-5.41, 4.88, 44.71], [-4.56, 7.49, 44.71], [-3.71, 10.04, 44.71], [-3.09, 8.0, 42.55], [-2.25, 10.6, 42.55], [-0.14, 9.0, 42.55], [-5.41, 4.88, 40.39], [-4.56, 7.49, 40.39], [-3.71, 10.04, 40.39], [-3.09, 8.0, 38.23], [-2.25, 10.6, 38.23], [-0.14, 9.0, 38.23], [-5.4, 4.88, 36.1], [-4.54, 7.48, 36.12], [-3.71, 10.04, 36.08], [-3.07, 8.0, 33.93], [-2.25, 10.64, 33.94], [-0.16, 8.98, 33.95], [-5.42, 4.99, 31.89], [-4.55, 7.45, 31.96], [-3.9, 10.03, 31.92], [0.48, 6.95, 53.2], [-3.35, 3.32, 53.19], [-2.35, 5.91, 53.51], [-1.86, 3.85, 51.24], [-0.95, 6.46, 51.18], [1.1, 4.84, 51.11], [0.48, 6.96, 48.99], [-3.32, 3.33, 49.0], [-2.45, 5.88, 49.04], [-1.85, 3.84, 46.87], [-1.0, 6.45, 46.87], [1.11, 4.84, 46.87], [0.47, 6.96, 44.71], [-3.32, 3.33, 44.71], [-2.46, 5.88, 44.71], [-1.85, 3.84, 42.55], [-1.0, 6.45, 42.55], [1.11, 4.84, 42.55], [0.47, 6.96, 40.39], [-3.32, 3.33, 40.39], [-2.46, 5.88, 40.39], [-1.85, 3.84, 38.23], [-1.0, 6.45, 38.23], [1.11, 4.84, 38.23], [0.45, 6.95, 36.04], [-3.32, 3.33, 36.08], [-2.43, 5.88, 36.05], [-1.85, 3.83, 33.89], [-0.99, 6.45, 33.84], [1.09, 4.84, 33.84], [0.47, 7.06, 31.53], [-3.32, 3.29, 31.88], [-2.45, 5.83, 31.68]], "largest_force_eV_per_A": 0.055}, "notes_on_the_results": {"known_limit": "An outer plane is only partly filled on Cu₂HgGeS₄(110) (which keeps CuS of a plane of Cu₂S₂). Such a face's bare levels may be far from a real surface's, and so may the line-up where the crystals hardly bond. The comparison with measurements didn't count these among its partly filled polar planes. The crystals have begun to react or mix, which the values include, where atoms have lost at least half of their shortest bonds to their own crystal and are bonded to the other: 1 S of Cu₂HgGeS₄ (from Ge to Ta). Our DFT code often warns that a k-mesh, which is shifted off Γ, lacks the crystal's symmetry. For 107 bulk crystals with that warning, the HSE06 gaps were within 0.1 eV of VASP's. Its effect on the slabs is untested.", "warnings": ["Alone, the slab of TaRuSb has states deep in its gap, as a face that isn't fully reconstructed does. Its bare levels, the dipole and the work may therefore be far from a real surface's.", "The interface has rearranged, moving an atom of S in Cu₂HgGeS₄ by 2.0 Å. The work includes that, and another search could end elsewhere."]}, "run_times": ["structure search with the learned potential PET-MAD and D3 (195 atoms): 392 s on 16 vCPUs (AMD EPYC).", "r²SCAN+rVV10 potentials and edges of a bulk crystal in our DFT code, 2 runs (3 to 8 atoms): 5 to 6 s each on 16 vCPUs (AMD EPYC).", "HSE06 band edges of a bulk crystal in our DFT code, 2 runs (3 to 8 atoms): 8 to 14 s each on 16 vCPUs (AMD EPYC).", "r²SCAN+rVV10 relaxation of a slab in our DFT code, 3 runs (96 to 195 atoms): 75 to 1,271 s each on 16 vCPUs (AMD EPYC).", "r²SCAN+rVV10 single point of a slab in our DFT code, 3 runs (96 to 195 atoms): 62 to 624 s each on 16 vCPUs (AMD EPYC)."]}